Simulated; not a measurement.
{"formula": "Y4PtIn12", "space_group": "Im-3m", "property": "orbital make-up of the electronic states", "method": {"name": "r²SCAN, with Löwdin's projections of the states", "program": "our DFT code", "known_error": "In our tests on 61 crystals, our DFT code and VASP agreed within 0.05 eV on a centre and 1 point on a share nine times in ten, but another choice of orbitals often changes a share by 10 to 60% of itself, and typically moves a centre by 0.1 eV, or by 0.3 for an early metal's d and 0.7 for a metal's p."}, "notes": ["Our DFT code projects the states on free atoms' orbitals, made orthogonal by Löwdin's method, and our own script averages over energy, so counts and shares are approximate.", "A shell's centre is the mean energy of the middle 80% of its filled states, over all its element's atoms, and its marks are the means around their 10% and 90% points. Its count includes its share of the bonds, so a formally empty shell has one too.", "Energies are from the Fermi level, and states are counted down to −12 eV, or −17 for Y 4d, In 5s and In 5p. A shell may have gaps between its marks, so its centre is a mean and needn't be a level. Weight in a distant band can pull a mark far out, and the centre too.", "Densities of states are of both spins, and are converged to about 5%, except beside narrow peaks and in dips. Those at the Fermi level are averaged over about 0.1 eV, so beside a steep edge they take in its tail.", "The rest of the states lies in shells that aren't named, such as most elements' outer s, or in no orbital, as between the atoms. Most metals' empty p shells aren't projected on, so their neighbours' counts and shares take in part of that weight.", "The d shell of Y is wide enough to take in part of the neighbours' states, so its weight in the filled states and at the Fermi level can be too high.", "These states are calculated without spin–orbit coupling, which would split In 5p and Pt 5d."], "values": {"filled_shells": {"Y 4d": {"electrons_per_atom": 2.2, "centre_eV": -2.3, "lower_mark_eV": -6.2, "upper_mark_eV": -0.5}, "Pt 5d": {"electrons_per_atom": 9.0, "centre_eV": -3.88, "lower_mark_eV": -5.3, "upper_mark_eV": -2.3}, "In 5s": {"electrons_per_atom": 1.1, "centre_eV": -5.87, "lower_mark_eV": -8.9, "upper_mark_eV": -2.0}, "In 5p": {"electrons_per_atom": 2.0, "centre_eV": -3.36, "lower_mark_eV": -7.6, "upper_mark_eV": -0.9}}, "states_at_the_fermi_level_per_eV_per_atom": 0.22, "mean_states_per_eV_per_atom_in_ranges_from_the_fermi_level": {"−1.5 to 0 eV": 0.42, "−0.3 to 0 eV": 0.23, "0 to 0.3 eV": 0.34, "0 to 1.5 eV": 0.46}, "shares_at_the_fermi_level_percent": {"In 5p": 40, "Y 4d": 35, "In 5s": 19, "Pt 5d": 2, "the rest": 4}, "states_at_the_fermi_level_per_eV_per_atom_of_its_element": {"Y 4d": 0.32, "Pt 5d": 0.09, "In 5s": 0.058, "In 5p": 0.12}}, "structure": {"cell": {"a": 9.357}, "sites": [["Y", "8c", 0.25, 0.25, 0.25], ["Pt", "2a", 0, 0, 0], ["In", "12d", 0.25, 0, 0.5], ["In", "12e", 0.2856, 0, 0]], "relaxed_in": "r²SCAN", "starting_structure": "a guess, made by putting other elements into another crystal's structure, and relaxing or resizing it with learned potentials"}, "ground_state": {"method": "r²SCAN", "program": "our DFT code", "energy_above_hull_meV_per_atom": 50, "magnetic_order": "none"}, "notes_on_the_results": {"notes": ["Within 1.5 eV of the Fermi level the density of states, per eV and atom and averaged over about 0.1 eV, is highest (0.69) at the upper end of that range. Within 1.5 eV of the Fermi level it is lowest (0.19) at −0.05 eV."]}, "run_times": {"this_property": ["Our DFT code, r²SCAN single point with density of states (17 atoms, 6×6×6 k-mesh, 10×10×10 k-mesh for the density of states): 33 s on 16 vCPUs (Intel Xeon)."]}}